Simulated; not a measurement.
{"series": "Au clusters on bare TiC(100)", "what_changes": "the number of atoms", "about": "These values are gathered from the members' own records, and the series may have further members that aren't given here. A pair of members is compared in the methods that have both. The methods disagree on it if two put it in opposite orders, each by more than any stated margin, and it's otherwise too close to tell if one is within that margin. Signs are counted likewise. A percentage is null where the mean size is within the margin. Agreement between methods doesn't show that they're right.", "quantities": [{"quantity": "heaped less flat, for the whole cluster (positive if flat is lower), in eV", "methods_and_checks": ["Slab DFT in our DFT code, on the lowest flat and heaped clusters that a search with learned potentials and DFT found. Each semilocal method relaxed those, and any hybrid's or VASP's values are single points. A positive binding is a gain. One that breaks or much stretches a bond of the slab counts as reacted, and is used only where no other was found, or where most clusters react. A cluster is heaped if an atom sits on top of others, or stands over 1.2 Å above one and clearly further from the slab, so an upright one counts. Any other is called flat, and can be tilted, puckered or even three-dimensional. Either may be a saddle. This method missed our own marks against measurements. In r²SCAN+rVV10, dimers' binding on metals had a median error of 47% (0.09 eV; always guessing the measured median gives 34%), too strong in 6 of 14, with the right sign in 10 of 11 changes over 0.1 eV. Lone atoms' binding, nearly all on metals, had a median error of 26% (0.53 eV; always guessing the measured median gives 15%), too strong in 21 of 26, with the right sign in 48 of 62 changes over 0.1 eV. Whether the flat cluster of six is the lower gave the observed wetting in 50 of 59 pairs, and wrongly said 'wets' in 9 and 'does not wet' in 0, while guessing that metals alone are wetted gets 50. No nitride, silica or passivated face was among these. The search can miss a form's lowest cluster, and the slab, its mesh or a sheet's cell can be too small. A search of twice the effort from another seed, on 25 random pairs whose surface mostly stays intact, ended over 0.1 eV lower for 8 of 129 structures and as much higher for 1 (by at most 1.2 eV, or 11% of that one's binding against free atoms). It found 6 forms that the first hadn't, and missed 3. With a denser mesh (and a metal one layer thicker) or a wider sheet, the binding per atom of 12 clusters of four against free atoms moved by at most 0.09 eV (2%). Heaped less flat moved by at most 0.11 eV (10% of its mean size), but for one case whose new search missed the lowest heap, by 2.0 eV."], "members": [{"member": "2 atoms", "r²SCAN+rVV10": 0.12, "RPBE": -0.37, "PBEsol": 0.18}, {"member": "3 atoms", "r²SCAN+rVV10": -0.5, "RPBE": -0.87, "PBEsol": -0.4}, {"member": "4 atoms", "r²SCAN+rVV10": -0.55, "RPBE": -0.84, "PBEsol": -0.43}, {"member": "5 atoms", "r²SCAN+rVV10": -0.49, "RPBE": -1.03, "PBEsol": -0.43}, {"member": "6 atoms", "r²SCAN+rVV10": -0.67, "RPBE": -0.78, "PBEsol": -0.64}], "agreement": {"margin": 0.05, "all methods": {"on_each_member's_sign": {"agree": 4, "disagree": 1}, "on_each_pair's_order": {"agree": 4, "disagree": 4, "too_close_to_tell": 2}}, "RPBE against r²SCAN+rVV10": {"on_each_member's_sign": {"agree": 4, "disagree": 1}, "on_each_pair's_order": {"agree": 4, "disagree": 4, "too_close_to_tell": 2}, "mean_difference": -0.36, "mean_absolute_difference_as_percent_of_the_mean_size": 77.3, "mean_absolute_difference_in_changes_between_members_as_percent_of_their_mean_size": 64.6}, "PBEsol against r²SCAN+rVV10": {"on_each_member's_sign": {"agree": 5, "disagree": 0}, "on_each_pair's_order": {"agree": 7, "disagree": 0, "too_close_to_tell": 3}, "mean_difference": 0.074, "mean_absolute_difference_as_percent_of_the_mean_size": 15.9, "mean_absolute_difference_in_changes_between_members_as_percent_of_their_mean_size": 13.4}}}, {"quantity": "binding of the last atom, against a lone adatom, in eV", "methods_and_checks": ["Slab DFT in our DFT code, on the lowest flat and heaped clusters that a search with learned potentials and DFT found. Each semilocal method relaxed those, and any hybrid's or VASP's values are single points. A positive binding is a gain. One that breaks or much stretches a bond of the slab counts as reacted, and is used only where no other was found, or where most clusters react. A cluster is heaped if an atom sits on top of others, or stands over 1.2 Å above one and clearly further from the slab, so an upright one counts. Any other is called flat, and can be tilted, puckered or even three-dimensional. Either may be a saddle. This method missed our own marks against measurements. In r²SCAN+rVV10, dimers' binding on metals had a median error of 47% (0.09 eV; always guessing the measured median gives 34%), too strong in 6 of 14, with the right sign in 10 of 11 changes over 0.1 eV. Lone atoms' binding, nearly all on metals, had a median error of 26% (0.53 eV; always guessing the measured median gives 15%), too strong in 21 of 26, with the right sign in 48 of 62 changes over 0.1 eV. Whether the flat cluster of six is the lower gave the observed wetting in 50 of 59 pairs, and wrongly said 'wets' in 9 and 'does not wet' in 0, while guessing that metals alone are wetted gets 50. No nitride, silica or passivated face was among these. The search can miss a form's lowest cluster, and the slab, its mesh or a sheet's cell can be too small. A search of twice the effort from another seed, on 25 random pairs whose surface mostly stays intact, ended over 0.1 eV lower for 8 of 129 structures and as much higher for 1 (by at most 1.2 eV, or 11% of that one's binding against free atoms). It found 6 forms that the first hadn't, and missed 3. With a denser mesh (and a metal one layer thicker) or a wider sheet, the binding per atom of 12 clusters of four against free atoms moved by at most 0.09 eV (2%). Heaped less flat moved by at most 0.11 eV (10% of its mean size), but for one case whose new search missed the lowest heap, by 2.0 eV."], "members": [{"member": "2 atoms", "r²SCAN+rVV10": 0.63, "RPBE": 0.9, "PBEsol": 0.69}, {"member": "3 atoms", "r²SCAN+rVV10": 1.3, "RPBE": 0.96, "PBEsol": 1.25}, {"member": "4 atoms", "r²SCAN+rVV10": 0.69, "RPBE": 0.32, "PBEsol": 0.73}, {"member": "5 atoms", "r²SCAN+rVV10": 1.02, "RPBE": 1.21, "PBEsol": 0.99}, {"member": "6 atoms", "r²SCAN+rVV10": 1.04, "RPBE": 0.45, "PBEsol": 1.03}], "agreement": {"margin": 0.05, "all methods": {"on_each_member's_sign": {"agree": 5, "disagree": 0}, "on_each_pair's_order": {"agree": 6, "disagree": 3, "too_close_to_tell": 1}}, "RPBE against r²SCAN+rVV10": {"on_each_member's_sign": {"agree": 5, "disagree": 0}, "on_each_pair's_order": {"agree": 6, "disagree": 3, "too_close_to_tell": 1}, "mean_difference": -0.168, "mean_absolute_difference_as_percent_of_the_mean_size": 37.6, "mean_absolute_difference_in_changes_between_members_as_percent_of_their_mean_size": 134.9}, "PBEsol against r²SCAN+rVV10": {"on_each_member's_sign": {"agree": 5, "disagree": 0}, "on_each_pair's_order": {"agree": 8, "disagree": 0, "too_close_to_tell": 2}, "mean_difference": 0.002, "mean_absolute_difference_as_percent_of_the_mean_size": 4.1, "mean_absolute_difference_in_changes_between_members_as_percent_of_their_mean_size": 17.2}}}, {"quantity": "energy per atom over the bulk metal, in eV", "methods_and_checks": ["Slab DFT in our DFT code, on the lowest flat and heaped clusters that a search with learned potentials and DFT found. Each semilocal method relaxed those, and any hybrid's or VASP's values are single points. A positive binding is a gain. One that breaks or much stretches a bond of the slab counts as reacted, and is used only where no other was found, or where most clusters react. A cluster is heaped if an atom sits on top of others, or stands over 1.2 Å above one and clearly further from the slab, so an upright one counts. Any other is called flat, and can be tilted, puckered or even three-dimensional. Either may be a saddle. This method missed our own marks against measurements. In r²SCAN+rVV10, dimers' binding on metals had a median error of 47% (0.09 eV; always guessing the measured median gives 34%), too strong in 6 of 14, with the right sign in 10 of 11 changes over 0.1 eV. Lone atoms' binding, nearly all on metals, had a median error of 26% (0.53 eV; always guessing the measured median gives 15%), too strong in 21 of 26, with the right sign in 48 of 62 changes over 0.1 eV. Whether the flat cluster of six is the lower gave the observed wetting in 50 of 59 pairs, and wrongly said 'wets' in 9 and 'does not wet' in 0, while guessing that metals alone are wetted gets 50. No nitride, silica or passivated face was among these. The search can miss a form's lowest cluster, and the slab, its mesh or a sheet's cell can be too small. A search of twice the effort from another seed, on 25 random pairs whose surface mostly stays intact, ended over 0.1 eV lower for 8 of 129 structures and as much higher for 1 (by at most 1.2 eV, or 11% of that one's binding against free atoms). It found 6 forms that the first hadn't, and missed 3. With a denser mesh (and a metal one layer thicker) or a wider sheet, the binding per atom of 12 clusters of four against free atoms moved by at most 0.09 eV (2%). Heaped less flat moved by at most 0.11 eV (10% of its mean size), but for one case whose new search missed the lowest heap, by 2.0 eV."], "members": [{"member": "2 atoms", "r²SCAN+rVV10": 1.06, "RPBE": 0.48, "PBEsol": 0.95}, {"member": "3 atoms", "r²SCAN+rVV10": 0.74, "RPBE": 0.31, "PBEsol": 0.64}, {"member": "4 atoms", "r²SCAN+rVV10": 0.72, "RPBE": 0.39, "PBEsol": 0.62}, {"member": "5 atoms", "r²SCAN+rVV10": 0.65, "RPBE": 0.25, "PBEsol": 0.56}, {"member": "6 atoms", "r²SCAN+rVV10": 0.6, "RPBE": 0.29, "PBEsol": 0.51}], "agreement": {"margin": 0.04, "all methods": {"on_each_member's_sign": {"agree": 5, "disagree": 0}, "on_each_pair's_order": {"agree": 7, "disagree": 0, "too_close_to_tell": 3}}, "RPBE against r²SCAN+rVV10": {"on_each_member's_sign": {"agree": 5, "disagree": 0}, "on_each_pair's_order": {"agree": 7, "disagree": 0, "too_close_to_tell": 3}, "mean_difference": -0.41, "mean_absolute_difference_as_percent_of_the_mean_size": 54.4, "mean_absolute_difference_in_changes_between_members_as_percent_of_their_mean_size": 63.4}, "PBEsol against r²SCAN+rVV10": {"on_each_member's_sign": {"agree": 5, "disagree": 0}, "on_each_pair's_order": {"agree": 9, "disagree": 0, "too_close_to_tell": 1}, "mean_difference": -0.098, "mean_absolute_difference_as_percent_of_the_mean_size": 13.0, "mean_absolute_difference_in_changes_between_members_as_percent_of_their_mean_size": 5.0}}}]}